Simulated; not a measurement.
{"title": "Ordered monolayers of R–COOH (R = octyl) on bare Ta(110)", "method": "Plane-wave PAW DFT in VASP 6.6.1, at 0 K with no vibrations. rev-vdW-DF2 relaxed the structures, and r²SCAN+rVV10, optB88-vdW and BEEF-vdW are single points on those. The three vdW-DFs use VASP's recommended PAW datasets at 500 eV, and r²SCAN+rVV10 harder ones at 600 eV. The single points have real-space projectors, a dipole correction and on a metal a finer mesh of k-points than the relaxations. Smearing is Gaussian, of 0.15 eV on a metal and otherwise 0.03, and energies are extrapolated to none. At each density, rigid molecules with extended chains were packed from random starts, the learned potential PET-MAD-S with D3 relaxed and varied the best of those, and DFT relaxed the lowest few. The free molecule is the lowest of up to four conformers, with its chain extended. A second search on the potential began from the lowest arrangements of the heads and their protons that it had found with ethyl tails.", "known_errors": "This kind of calculation missed our marks against measured monolayers, each of which was compared at its measured density, or else at the one with the lowest energy per molecule. For 33 layers the change of work function was off by 0.5 to 0.6 eV (69 to 87%, by the functional), mostly too negative, which is about as poor as guessing one value. Only 8 of those were measured from a clean face, and there rev-vdW-DF2 was off by 0.4 eV (56%). The tilts of 22 were off by 23° (109%), mostly too large. The thicknesses of 13 were off by 18%, and the densities of 18 by 19%, both mostly too small. The energies are unchecked. A second, harder search of 55 random layers found a packing over 0.1 eV lower for 3 of them, by up to 0.3 eV (16%). It moved their changes of work function, which depend strongly on the packing, by about 0.14 eV (12%) on average, and by up to 1.6 eV. Finer k-points moved 16 layers' energies by at most 0.02 eV (0.3% on average). The layer is a perfect crystal with at most three molecules in its cell, on a flat face. So small a cell can space the heads unevenly, which overstates a layer's crowding. A real layer has disordered chains, domains and pinholes, and may rebuild the face, as thiolates do on Cu, Ag and Au by binding adatoms. The search started from the stated form of the head, with acidic protons free to move, so another form may be lower. No barrier to forming the layer, or to its falling apart, was calculated. The energies leave out the entropy that a gas loses on binding, and any solvent, so they don't by themselves say which density forms. ", "face": {"name": "bare Ta(110)", "made": "The slab was cut from the bulk crystal, with 4 atomic layers. The lowest 2 are held at the bulk's places. It keeps the lattice constants of r²SCAN+rVV10, and was relaxed again in each layer's own cell."}, "molecule": {"formula": "C₉H₁₈O₂", "smiles": "OC(=O)CCCCCCCC", "R": "octyl"}, "equation": "R–COOH → RCOO* + ½ H₂", "notation": "* marks what is on the face, and a negative energy is downhill from the clean face and the gas. A tilt is from the face's normal, and the thickness runs from the clean face's highest atom to each molecule's highest, both other than H, and is averaged over the cell's molecules. The change of work function is that of the vacuum level over the face, against that under the slab.", "layers": [{"molecules_per_nm²": 5.21, "area_per_molecule_Å²": 19.2, "molecules_in_the_cell": 2, "k_points": "5×9", "energy_of_the_equation_per_molecule_eV": {"rev-vdW-DF2": -3.71, "r²SCAN+rVV10": -4.08, "optB88-vdW": -4.01, "BEEF-vdW": -3.01}, "energy_per_area_in_rev-vdW-DF2_eV_per_nm²": -19.4, "change_of_work_function_eV": {"rev-vdW-DF2": -1.31, "r²SCAN+rVV10": -1.45, "optB88-vdW": -1.23, "BEEF-vdW": -1.19}, "work_function_of_the_clean_slab_eV": {"rev-vdW-DF2": 5.0, "r²SCAN+rVV10": 5.0, "optB88-vdW": 4.99, "BEEF-vdW": 5.01}, "tilt_of_each_tail_degrees": [26, 29], "thickness_Å": 11.2, "gauche_bonds_within_the_cell's_tails": 0, "each_molecule's_bonds_to_the_face_Å": ["O–Ta 2.12, O–Ta 2.15, O–Ta 2.21, O–Ta 2.26, C–Ta 2.30, C–Ta 2.48, C–Ta 2.97", "O–Ta 2.12, O–Ta 2.19, O–Ta 2.19, O–Ta 2.19, O–Ta 2.24, C–Ta 2.37, C–Ta 2.42, C–Ta 2.68"], "packings_relaxed_with_the_potential": 236, "DFT's_other_packings_above_it_eV_per_molecule": [0.0, 0.06], "notes_on_the_results": {"doubts": ["A carboxylate has bent over, and binds through its carbon too, with two single C–O bonds. Its dipole is unlike the upright form's."]}}, {"molecules_per_nm²": 4.35, "area_per_molecule_Å²": 23.0, "molecules_in_the_cell": 1, "k_points": "8×10", "energy_of_the_equation_per_molecule_eV": {"rev-vdW-DF2": -3.91, "r²SCAN+rVV10": -4.32, "optB88-vdW": -4.18, "BEEF-vdW": -3.3}, "energy_per_area_in_rev-vdW-DF2_eV_per_nm²": -17.0, "change_of_work_function_eV": {"rev-vdW-DF2": -1.61, "r²SCAN+rVV10": -1.78, "optB88-vdW": -1.52, "BEEF-vdW": -1.52}, "work_function_of_the_clean_slab_eV": {"rev-vdW-DF2": 5.03, "r²SCAN+rVV10": 5.01, "optB88-vdW": 4.99, "BEEF-vdW": 5.01}, "tilt_of_each_tail_degrees": [39], "thickness_Å": 9.9, "gauche_bonds_within_the_cell's_tails": 0, "each_molecule's_bonds_to_the_face_Å": ["O–Ta 2.13, O–Ta 2.16, O–Ta 2.20, O–Ta 2.23, O–Ta 2.34, C–Ta 2.37, C–Ta 2.41, C–Ta 2.73, O–Ta 2.85"], "packings_relaxed_with_the_potential": 222, "DFT's_other_packings_above_it_eV_per_molecule": [0.0, 0.12], "notes_on_the_results": {"doubts": ["A carboxylate has bent over, and binds through its carbon too, with two single C–O bonds. Its dipole is unlike the upright form's."]}}, {"molecules_per_nm²": 3.72, "area_per_molecule_Å²": 26.8, "molecules_in_the_cell": 2, "k_points": "4×8", "energy_of_the_equation_per_molecule_eV": {"rev-vdW-DF2": -4.09, "r²SCAN+rVV10": -4.48, "optB88-vdW": -4.36, "BEEF-vdW": -3.44}, "energy_per_area_in_rev-vdW-DF2_eV_per_nm²": -15.2, "change_of_work_function_eV": {"rev-vdW-DF2": -1.32, "r²SCAN+rVV10": -1.49, "optB88-vdW": -1.27, "BEEF-vdW": -1.24}, "work_function_of_the_clean_slab_eV": {"rev-vdW-DF2": 4.99, "r²SCAN+rVV10": 5.01, "optB88-vdW": 4.99, "BEEF-vdW": 5.01}, "tilt_of_each_tail_degrees": [52, 49], "thickness_Å": 8.7, "gauche_bonds_within_the_cell's_tails": 0, "each_molecule's_bonds_to_the_face_Å": ["O–Ta 2.11, O–Ta 2.18, O–Ta 2.23, O–Ta 2.25, O–Ta 2.29, C–Ta 2.31, C–Ta 2.41, C–Ta 2.72", "O–Ta 2.08, O–Ta 2.15, O–Ta 2.16, O–Ta 2.19, C–Ta 2.33, C–Ta 2.52, O–Ta 2.87, C–Ta 2.93"], "packings_relaxed_with_the_potential": 238, "DFT's_other_packings_above_it_eV_per_molecule": [0.04, 0.18], "notes_on_the_results": {"doubts": ["A carboxylate has bent over, and binds through its carbon too, with two single C–O bonds. Its dipole is unlike the upright form's."]}}], "between_the_densities": {"molecules_per_nm²_with_the_lowest_energy_per_molecule": {"rev-vdW-DF2": 3.72, "r²SCAN+rVV10": 3.72, "optB88-vdW": 3.72, "BEEF-vdW": 3.72}, "one_density_is_within_0.05_eV_of_the_lowest_in_every_method": true, "energy_of_each_added_molecule_eV": {"from 3.72 to 4.35 per nm²": {"rev-vdW-DF2": -2.9, "r²SCAN+rVV10": -3.3, "optB88-vdW": -3.1, "BEEF-vdW": -2.4}, "from 4.35 to 5.21 per nm²": {"rev-vdW-DF2": -2.7, "r²SCAN+rVV10": -2.9, "optB88-vdW": -3.1, "BEEF-vdW": -1.6}}, "note": "An added molecule's energy is a small difference between two layers, which magnifies their errors several times."}, "structure_of_one_layer": {"molecules_per_nm²": 4.35, "cell_Å": [[4.754, 2.689, 0.0], [-3.803, 2.689, 0.0], [0.0, 0.0, 36.0]], "atoms_Å": ["Ta 0.95 1.34 1.00 held", "Ta 1.90 2.69 3.33 held", "Ta -1.89 1.34 5.67", "Ta -0.89 2.75 7.90", "Ta 0.00 4.03 1.00 held", "Ta 0.00 0.00 3.33 held", "Ta 0.97 1.34 5.67", "Ta 1.93 2.77 8.01", "Ta -1.90 1.34 1.00 held", "Ta -0.95 2.69 3.33 held", "Ta 0.02 4.04 5.61", "Ta -0.01 -0.03 7.95", "O -2.35 3.05 9.45", "C -2.56 1.66 9.76", "O -1.33 1.00 9.38", "C -2.94 1.51 11.21", "C -3.34 0.12 11.68", "C -3.84 0.17 13.13", "C -4.27 -1.17 13.71", "C -4.79 -1.05 15.15", "C -5.22 -2.39 15.76", "C -5.75 -2.25 17.19", "C -6.17 -3.59 17.80", "H -2.10 1.90 11.82", "H -3.79 2.21 11.36", "H -4.14 -0.29 11.03", "H -2.49 -0.58 11.59", "H -4.69 0.88 13.19", "H -3.05 0.61 13.77", "H -3.42 -1.88 13.69", "H -5.05 -1.62 13.07", "H -4.01 -0.59 15.78", "H -5.65 -0.35 15.16", "H -5.99 -2.86 15.12", "H -4.36 -3.09 15.76", "H -4.99 -1.77 17.82", "H -6.62 -1.56 17.18", "H -5.31 -4.28 17.88", "H -6.93 -4.09 17.18", "H -6.59 -3.46 18.81"]}, "run_times": ["rev-vdW-DF2 relaxation of a molecule in VASP, with the learned potential PET-MAD-S choosing the steps, 2 runs (29 atoms): 282 to 550 s each on 32 vCPUs (AMD EPYC, Intel Xeon).", "single points of a molecule in VASP, in rev-vdW-DF2, optB88-vdW, BEEF-vdW (29 atoms): 417 s on 32 vCPUs (AMD EPYC).", "single points of a molecule in VASP, in r²SCAN+rVV10 (29 atoms): 352 s on 32 vCPUs (AMD EPYC).", "rev-vdW-DF2 relaxation of a molecule in VASP, with the learned potential PET-MAD-S choosing the steps (2 atoms): 160 s on 8 vCPUs (AMD EPYC).", "single points of a molecule in VASP, in rev-vdW-DF2, optB88-vdW, BEEF-vdW (2 atoms): 206 s on 8 vCPUs (AMD EPYC).", "single points of a molecule in VASP, in r²SCAN+rVV10 (2 atoms): 183 s on 8 vCPUs (AMD EPYC).", "search over packings with the learned potential PET-MAD-S and D3, 12 runs (40 to 84 atoms): 193 to 494 s each on 32 vCPUs (AMD EPYC, Intel Xeon).", "rev-vdW-DF2 relaxation in VASP, with the learned potential PET-MAD-S choosing the steps, 9 runs (76 to 84 atoms): 714 to 6,937 s each on 32 vCPUs (AMD EPYC).", "rev-vdW-DF2 relaxation in VASP, with the learned potential PET-MAD-S choosing the steps, 11 runs (12 to 40 atoms): 459 to 1,845 s each on 16 vCPUs (AMD EPYC, Intel Xeon).", "single points in VASP, in rev-vdW-DF2, optB88-vdW, BEEF-vdW, 3 runs (76 to 84 atoms): 2,264 to 3,119 s each on 32 vCPUs (AMD EPYC).", "single points in VASP, in r²SCAN+rVV10, 6 runs (12 to 84 atoms): 1,776 to 4,912 s each on 32 vCPUs (AMD EPYC).", "single points in VASP, in rev-vdW-DF2, with spin, 2 runs (76 to 84 atoms): 683 to 862 s each on 32 vCPUs (AMD EPYC, Intel Xeon).", "single points in VASP, in rev-vdW-DF2, optB88-vdW, BEEF-vdW, 5 runs (12 to 40 atoms): 1,430 to 4,315 s each on 16 vCPUs (AMD EPYC).", "search over packings with the learned potential PET-MAD-S and D3, 6 runs (22 to 40 atoms): 88 to 319 s each on 16 vCPUs (AMD EPYC, Intel Xeon).", "single points in VASP, in rev-vdW-DF2, with spin (40 atoms): 788 s on 16 vCPUs (AMD EPYC)."]}